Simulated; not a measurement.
{"formula": "K4CaSi3O9", "space_group": "Ama2", "property": "band gap", "method": {"name": "HSE06, without phonons or spin–orbit coupling, but for the values that name the coupling", "program": "dft", "known_error": "In our tests on crystals other than halides to which it gave 4 to 6 eV, HSE06 missed 14 measured band gaps by 0.4 eV on average, nearly always too narrow, and 28 edges of absorption by as much, either way."}, "notes": ["HSE06's band edges were sought on its k-mesh, at points where the ground state's bands lie at or near their edges, and where its own levels pointed to a narrower gap. So a place that symmetry doesn't fix is usually taken from those bands, and is only rough.", "Coordinates of k are in the reciprocal axes of the conventional cell."], "values": {"band_gap_eV": 5.98, "gap_type": "indirect", "valence_top_at": "near k = (0, 0.5, 0)", "conduction_bottom_at": "Γ", "least_direct_gap_eV": 6.01, "least_direct_gap_at": "Γ", "band_gap_with_spin_orbit_eV": 5.98}, "structure": {"cell": {"a": 10.87, "b": 7.789, "c": 11.782}, "sites": [["K", "4a", 0, 0, 0], ["K", "4a", 0, 0, 0.4275], ["K", "4b", 0.25, 0.0527, 0.643], ["K", "4b", 0.25, 0.2162, 0.9362], ["Ca", "4b", 0.25, 0.4835, 0.6979], ["Si", "4b", 0.25, 0.2776, 0.3981], ["Si", "8c", 0.0324, 0.3052, 0.2213], ["O", "4a", 0, 0, 0.6681], ["O", "4b", 0.25, 0.0714, 0.395], ["O", "4b", 0.25, 0.3654, 0.5208], ["O", "8c", 0.092, 0.2845, 0.7641], ["O", "8c", 0.1125, 0.2056, 0.1289], ["O", "8c", 0.1258, 0.3517, 0.3308]], "relaxed_in": "r²SCAN", "starting_structure": "a guess, made by putting other elements into another crystal's structure, and relaxing or resizing it with learned potentials"}, "ground_state": {"method": "r²SCAN", "program": "dft", "energy_above_hull_meV_per_atom": 0, "band_gap_eV": 4.93, "magnetic_order": "none"}, "notes_on_the_results": {"notes": ["Spin–orbit coupling doesn't change the gap in r²SCAN on this structure, and so is taken not to change HSE06's."]}, "run_times": {"this_property": ["HSE06 single point with band energies (34 atoms, 16 k-points, bands at 5 k-points): 68 s on 16 vCPUs (Intel Xeon).", "r²SCAN+SOC single point with band energies (34 atoms, 24 k-points, with a search for the band edges over many further k-points): 4.2 min on 16 vCPUs (Intel Xeon).", "Together these used 86 vCPU-minutes.", "Of these, the runs added for a study of the band edges with spin–orbit coupling (methods run: r²SCAN+SOC) used 68 vCPU-minutes.", "A calculation may also rest on runs that weren't added for it."]}}